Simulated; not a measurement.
{"material": "I-42m Cu₂ZnGeS₄(110) on C2/m As₂Te₃(001)", "family": "junctions of semiconductors and insulators", "design": {"substrate": "As2Te3", "film": "Cu2ZnGeS4", "fit": 1}, "method": "One abrupt interface between two stoichiometric slabs in vacuum, at 0 K, with the film strained to the substrate. Indices are on the axes of each space group's standard setting. Each crystal was relaxed beforehand in r²SCAN+rVV10 in VASP. The learned potential PET-MAD ranked its faces and endings, and with D3 chose the arrangement, and but for magnetic metals and some other magnets set the film's thinning and inner displacements and each slab's far face, which DFT holds as they are. r²SCAN+rVV10 in our DFT code (PAW, 480 eV, dipole correction) relaxed up to 6 Å on each side of the interface, and the same atoms of each slab alone, for up to three pairs of endings. The values are those of the pair with the highest work of separation less the cost of its two cuts, which is the potential's less what the bare slabs gain in DFT. Band edges are those of the unstrained bulk crystals in HSE06, plus any spin–orbit shift from r²SCAN in VASP, lined up by the atoms' potentials in each slab's middle, and followed to the interface along any field there.", "check_against_measurements": {"summary": "The valence offsets were compared with published measurements on 103 pairs, whatever face was measured, and the conduction offsets on 40, many of them derived from measured gaps. They were 0.91 and 0.93 eV off (root mean square). Half of the valence offsets were within 0.38 eV, but 19 missed by over 1 eV, and the worst by 3.9 eV. Sorted afterwards, those with a face that is said to be made neutral by a partly filled plane, or with a warning of a field, did no better than predicting no change, and those with a gap of over 6 eV were about 1.2 eV off. The work and the dipole are unchecked. About a fifth of the library was added after this comparison: most of its magnets, ordered alloys and semimetals, every crystal of over 24 atoms, and those with Pr, Nd or a noble gas.", "properties": {"valence offset": {"bar": "missed, with a mean error in a change of 0.92 eV, against a bar of 0.35 and 1.76 for predicting no change", "least_change_taken_as_resolved": "0.95 eV"}, "conduction offset": {"bar": "missed, with a mean error in a change of 0.70 eV, against a bar of 0.35 and 1.42 for predicting no change", "least_change_taken_as_resolved": "0.95 eV"}}}, "known_limit": "Our DFT code often warns that a k-mesh, which is shifted off Γ, lacks the crystal's symmetry. For 107 bulk crystals with that warning, the HSE06 gaps were within 0.1 eV of VASP's. Its effect on the slabs is untested.", "warnings": ["Spin–orbit coupling may close or invert As₂Te₃'s gap, which these edges don't allow for, so they may be out by a few tenths of an eV.", "Nothing tests how far the two crystals would react in time, or whether this interface could be grown. Other faces, endings or oxygen contents can give very different values."], "caution": "Some of these results are doubtful; see the notes after them.", "substrate": {"formula": "As2Te3", "space_group": "C2/m", "lattice_lengths_A": [14.653, 4.022, 10.022], "face": "(001)", "cells_in_the_ending": 1, "outer_planes_before_relaxing": "As, Te at 1.0 Å, Te at 1.5 Å, As at 3.0 Å", "on_the_relaxed_bare_face": "each element's outermost atom lies at a depth of 0.0 Å for As and 0.8 Å for Te", "hse06_gap_eV": 0.67, "r2scan_rvv10_gap_without_spin_orbit_coupling_eV": 0.57, "spin_orbit_coupling_included": true, "bare_ionisation_energy_eV": 4.89, "bare_electron_affinity_eV": 4.23}, "film": {"formula": "Cu2ZnGeS4", "space_group": "I-42m", "lattice_lengths_A": [5.262, 5.262, 10.58], "face": "(110)", "cells_in_the_ending": 1, "outer_planes_before_relaxing": "CuS, ZnGeS₂ at 1.9 Å (the cut goes through a plane of Cu₂S₂, and leaves it partly filled, with CuS)", "on_the_relaxed_bare_face": "each element's outermost atom lies at a depth of 0.0 Å for S, 0.7 Å for Cu, 1.9 Å for Ge and 2.5 Å for Zn", "note": "The lattice lengths are the unstrained crystal's, and the bare levels the strained film's.", "hse06_gap_eV": 1.66, "r2scan_rvv10_gap_without_spin_orbit_coupling_eV": 0.8, "spin_orbit_coupling_included": true, "bare_ionisation_energy_eV": 6.15, "bare_electron_affinity_eV": 4.49}, "fit": "3 cells of Cu₂ZnGeS₄(110) on 4 of As₂Te₃(001), with [1-10] along [1-10], in 117.9 Å² and 264 atoms; the film is strained by +2.5% and −2.7% in the plane and +0.5% along its normal", "values": {"valence_offset_eV": -0.73, "conduction_offset_eV": 0.27, "work_of_separation_J_per_m2": 0.35, "shortest_distance_across_A": 2.33, "interface_dipole_eV": 0.52, "alignment": "straddling (type I), with the lower conduction edge in As₂Te₃ and the higher valence edge in As₂Te₃"}, "standard_errors": {}, "definitions": {"valence_offset_eV": "The film's valence edge less the substrate's.", "conduction_offset_eV": "The film's conduction edge less the substrate's.", "work_of_separation_J_per_m2": "The energy to part the interface into two relaxed slabs, with the film still strained.", "shortest_distance_across_A": "The shortest distance between an atom of the substrate and one of the film.", "interface_dipole_eV": "How far joining raises the film's levels against the substrate's, from where a common vacuum level puts them."}, "search": ["the learned potential PET-MAD, with D3's dispersion, relaxed 32 placings, and has a work of separation of 0.40 J/m² for this one", "As₂Te₃ ends, before relaxing and in one cell of its face, in As, Te at 1.0 Å, Te at 1.5 Å, As at 3.0 Å", "Cu₂ZnGeS₄ ends, before relaxing and in one cell of its face, in CuS, ZnGeS₂ at 1.9 Å (the cut goes through a plane of Cu₂S₂, and leaves it partly filled, with CuS)"], "other_endings": [], "bonding": "shortest distance across 2.33 Å (Cu–As, the film's atom first); contacts within 1.17 times their covalent radii and 0.7 Å of both atoms' shortest: Cu–As 0.8 per nm² at 2.33 Å, Cu–Te 1.7 per nm² at 2.58 Å", "structure": {"cell_A": [[2.011, 7.327, 0.0], [-14.076, 7.327, 0.0], [0.0, 0.0, 67.2]], "symbols": "As Te Te As Te Te As Te Te As As Te Te As Te Te As Te Te As As Te Te As Te Te As Te Te As As Te Te As Te Te As Te Te As As Te Te As Te Te As Te Te As As Te Te As Te Te As Te Te As As Te Te As Te Te As Te Te As As Te Te As Te Te As Te Te As As Te Te As Te Te As Te Te As As Te Te As Te Te As Te Te As As Te Te As Te Te As Te Te As As Te Te As Te Te As Te Te As Cu S Zn Ge S S S Cu Cu S Zn Ge S S S Cu Cu S Zn Ge S S S Cu Cu S Zn Ge S S S Cu Cu S Zn Ge S S S Cu Cu S Zn Ge S S S Cu Cu S Zn Ge S S S Cu Cu S Zn Ge S S S Cu Cu S Zn Ge S S S Cu Cu S Zn Ge S S S Cu Cu S Zn Ge S S S Cu Cu S Zn Ge S S S Cu Cu S Zn Ge S S S Cu Cu S Zn Ge S S S Cu Cu S Zn Ge S S S Cu Cu S Zn Ge S S S Cu Cu S Zn Ge S S S Cu Cu S Zn Ge S S S Cu", "substrate_atoms": 120, "positions_from_the_learned_potential_A": [[-10.04, 6.98, 7.16], [-10.05, 9.43, 8.01], [-10.04, 13.23, 8.6], [-8.05, 8.63, 9.98], [-8.04, 11.13, 11.08], [-10.06, 7.62, 11.73], [-10.05, 10.15, 12.83], [-10.05, 12.77, 14.29], [-8.04, 9.25, 14.76], [-8.04, 11.68, 15.79], [-10.05, 7.87, 17.04], [-10.05, 10.3, 18.07], [-12.06, 6.78, 18.54], [-8.04, 9.4, 20.0], [-8.04, 11.93, 21.08], [-10.05, 8.43, 21.73], [-10.05, 10.96, 22.82], [-10.05, 13.58, 24.28], [-8.04, 10.06, 24.75], [-8.04, 12.49, 25.78], [-10.05, 8.68, 27.03], [-10.05, 11.11, 28.06], [-8.04, 7.59, 28.53], [-8.04, 10.21, 29.99], [-10.11, 5.4, 31.05], [-10.07, 9.2, 31.67], [-10.03, 11.76, 32.88], [-12.2, 6.96, 34.37], [-7.97, 10.75, 34.51], [-9.8, 5.69, 35.81], [-6.02, 6.98, 7.16], [-6.03, 9.43, 8.01], [-8.03, 5.91, 8.6], [-4.03, 8.63, 9.98], [-6.03, 3.81, 11.08], [-6.03, 7.62, 11.73], [-6.03, 10.15, 12.83], [-8.04, 5.44, 14.29], [-4.02, 9.25, 14.76], [-6.03, 4.35, 15.79], [-6.03, 7.87, 17.04], [-6.03, 10.3, 18.07], [-8.04, 6.78, 18.54], [-4.02, 9.4, 20.0], [-6.03, 4.61, 21.08], [-6.03, 8.43, 21.73], [-6.03, 10.96, 22.82], [-8.04, 6.25, 24.28], [-4.02, 10.06, 24.75], [-6.03, 5.16, 25.78], [-6.03, 8.68, 27.03], [-6.03, 11.11, 28.06], [-4.02, 7.59, 28.53], [-4.02, 10.21, 29.99], [-5.98, 5.43, 30.99], [-6.03, 9.19, 31.66], [-8.04, 4.4, 32.76], [-8.26, 7.01, 34.14], [-6.15, 3.61, 34.85], [-6.61, 5.92, 35.96], [-12.05, 14.3, 7.16], [0.0, 2.1, 8.01], [0.01, 5.91, 8.6], [-12.07, 8.63, 9.98], [-12.06, 11.13, 11.08], [-0.0, 0.3, 11.73], [-0.0, 2.82, 12.83], [-0.0, 5.44, 14.29], [-12.06, 9.25, 14.76], [-12.06, 11.68, 15.79], [-0.0, 0.54, 17.04], [-0.0, 2.98, 18.07], [0.0, 6.78, 18.54], [-12.06, 9.4, 20.0], [-12.06, 11.93, 21.08], [-0.0, 1.1, 21.73], [-0.0, 3.63, 22.82], [-0.0, 6.25, 24.28], [-12.06, 10.06, 24.75], [-12.06, 12.49, 25.78], [-0.0, 1.35, 27.03], [-0.0, 3.79, 28.06], [-12.06, 7.59, 28.53], [-12.06, 10.21, 29.99], [-12.1, 12.71, 31.05], [-0.01, 1.86, 31.66], [-0.04, 4.37, 32.82], [0.2, 7.07, 34.11], [-12.01, 10.73, 34.88], [-12.13, 13.22, 35.78], [-2.0, 6.98, 7.16], [-4.02, 2.1, 8.01], [-4.01, 5.91, 8.6], [-2.01, 1.3, 9.98], [-2.01, 3.81, 11.08], [-2.01, 7.62, 11.73], [-4.02, 2.82, 12.83], [-4.02, 5.44, 14.29], [-2.01, 1.92, 14.76], [-2.01, 4.35, 15.79], [-2.01, 7.87, 17.04], [-4.02, 2.98, 18.07], [-4.02, 6.78, 18.54], [-2.01, 2.07, 20.0], [-2.01, 4.61, 21.08], [-2.01, 8.43, 21.73], [-4.02, 3.63, 22.82], [-4.02, 6.25, 24.28], [-2.01, 2.73, 24.75], [-2.01, 5.16, 25.78], [-2.01, 8.68, 27.03], [-4.02, 3.79, 28.06], [0.0, 7.59, 28.53], [-2.01, 2.88, 29.99], [-1.98, 5.39, 31.12], [-1.97, 9.22, 31.69], [-4.06, 4.53, 32.93], [-3.99, 7.16, 34.06], [-2.05, 3.66, 34.83], [-1.96, 6.24, 35.42], [-7.45, 7.96, 59.32], [-9.18, 7.01, 60.04], [-5.58, 6.1, 57.56], [-10.14, 7.43, 58.15], [-7.1, 4.56, 58.18], [-5.88, 8.36, 57.97], [-8.98, 7.06, 56.21], [-8.15, 4.93, 56.2], [-7.26, 8.54, 56.13], [-3.88, 5.85, 56.05], [-10.24, 7.37, 54.27], [-5.21, 6.15, 54.27], [-5.99, 8.26, 54.26], [-6.95, 4.71, 54.26], [-3.91, 5.85, 52.45], [-7.23, 8.58, 52.39], [-8.24, 4.91, 52.4], [-8.94, 7.07, 52.34], [-5.21, 6.15, 50.53], [-10.23, 7.37, 50.53], [-6.99, 4.59, 50.52], [-5.95, 8.37, 50.52], [-8.94, 7.07, 48.71], [-8.24, 4.91, 48.65], [-7.23, 8.57, 48.66], [-3.91, 5.85, 48.6], [-10.24, 7.37, 46.79], [-5.21, 6.15, 46.79], [-5.99, 8.26, 46.78], [-6.95, 4.71, 46.79], [-3.91, 5.85, 44.97], [-7.23, 8.58, 44.91], [-8.24, 4.91, 44.92], [-8.94, 7.07, 44.86], [-5.24, 6.17, 43.09], [-10.25, 7.38, 43.07], [-7.01, 4.6, 43.04], [-5.98, 8.4, 43.01], [-8.97, 7.11, 41.24], [-8.34, 4.91, 41.22], [-7.15, 8.61, 41.05], [-3.93, 5.84, 41.21], [-4.67, 9.76, 39.77], [-5.22, 6.07, 39.39], [-6.1, 8.13, 39.1], [-7.07, 4.67, 39.33], [-4.15, 5.37, 37.66], [-2.31, 6.54, 37.71], [-3.43, 3.08, 59.32], [-3.15, 9.46, 60.04], [-1.56, 1.22, 57.56], [-4.11, 9.87, 58.15], [-1.07, 7.0, 58.18], [-1.86, 3.48, 57.97], [-2.94, 9.5, 56.21], [-2.11, 7.37, 56.2], [-3.24, 3.65, 56.13], [0.14, 0.96, 56.05], [-4.2, 9.81, 54.27], [-1.18, 1.27, 54.27], [-1.97, 3.37, 54.26], [-0.92, 7.15, 54.26], [0.11, 0.97, 52.45], [-3.21, 3.69, 52.39], [-2.21, 7.35, 52.4], [-2.9, 9.52, 52.34], [-1.19, 1.26, 50.53], [-4.2, 9.81, 50.53], [-0.96, 7.04, 50.52], [-1.93, 3.49, 50.52], [-2.91, 9.52, 48.71], [-2.21, 7.36, 48.65], [-3.21, 3.69, 48.66], [0.11, 0.97, 48.6], [-4.2, 9.81, 46.79], [-1.18, 1.27, 46.79], [-1.97, 3.37, 46.78], [-0.92, 7.15, 46.79], [0.11, 0.97, 44.97], [-3.21, 3.69, 44.91], [-2.21, 7.35, 44.92], [-2.9, 9.52, 44.86], [-1.16, 1.26, 43.02], [-4.21, 9.82, 43.07], [-0.95, 7.04, 43.03], [-1.92, 3.49, 43.03], [-2.93, 9.51, 41.24], [-2.19, 7.33, 41.13], [-3.16, 3.69, 41.12], [0.11, 0.97, 41.08], [-0.55, 4.96, 39.76], [-1.07, 1.38, 39.19], [-2.07, 3.38, 39.17], [-0.89, 7.19, 39.24], [0.02, 1.17, 37.34], [-12.25, 9.75, 37.28], [-11.47, 12.85, 59.32], [0.88, 4.57, 60.04], [-9.6, 10.99, 57.56], [-0.09, 4.98, 58.15], [-11.13, 9.45, 58.18], [-9.9, 13.25, 57.97], [1.08, 4.62, 56.21], [-12.17, 9.82, 56.2], [-11.28, 13.42, 56.13], [-7.9, 10.73, 56.05], [-0.18, 4.92, 54.27], [-9.23, 11.04, 54.27], [-10.01, 13.14, 54.26], [-10.97, 9.6, 54.26], [-7.93, 10.74, 52.45], [-11.26, 13.46, 52.39], [-12.26, 9.8, 52.4], [1.12, 4.63, 52.34], [-9.23, 11.03, 50.53], [-0.18, 4.93, 50.53], [-11.01, 9.48, 50.52], [-9.97, 13.26, 50.52], [1.12, 4.63, 48.71], [-12.26, 9.8, 48.65], [-11.25, 13.46, 48.66], [-7.93, 10.74, 48.6], [-0.18, 4.92, 46.79], [-9.23, 11.04, 46.79], [-10.01, 13.14, 46.78], [-10.97, 9.6, 46.79], [-7.93, 10.74, 44.97], [-11.26, 13.46, 44.91], [-12.26, 9.8, 44.92], [1.12, 4.63, 44.86], [-9.3, 11.05, 43.11], [-0.16, 4.93, 43.06], [-11.06, 9.48, 43.01], [-10.01, 13.29, 43.0], [1.16, 4.63, 41.24], [-12.2, 9.75, 41.04], [-11.14, 13.49, 41.01], [-8.01, 10.72, 41.23], [-10.65, 7.48, 39.72], [-9.12, 11.11, 39.3], [-10.06, 13.15, 39.04], [-10.97, 9.7, 39.11], [-7.76, 10.52, 37.73], [-8.21, 4.8, 37.39]], "relaxed_positions_A": [[-10.04, 6.98, 7.16], [-10.05, 9.43, 8.01], [-10.04, 13.23, 8.6], [-8.05, 8.63, 9.98], [-8.04, 11.13, 11.08], [-10.06, 7.62, 11.73], [-10.05, 10.15, 12.83], [-10.05, 12.77, 14.29], [-8.04, 9.25, 14.76], [-8.04, 11.68, 15.79], [-10.05, 7.87, 17.04], [-10.05, 10.3, 18.07], [-12.06, 6.78, 18.54], [-8.04, 9.4, 20.0], [-8.04, 11.93, 21.08], [-10.05, 8.43, 21.73], [-10.05, 10.96, 22.82], [-10.05, 13.58, 24.28], [-8.04, 10.06, 24.75], [-8.04, 12.49, 25.78], [-10.05, 8.68, 27.03], [-10.05, 11.11, 28.06], [-8.04, 7.59, 28.53], [-8.04, 10.21, 29.99], [-10.06, 5.41, 31.09], [-10.06, 9.22, 31.67], [-9.97, 11.7, 32.79], [-12.0, 6.97, 34.46], [-8.05, 10.75, 34.5], [-9.89, 5.8, 35.7], [-6.02, 6.98, 7.16], [-6.03, 9.43, 8.01], [-8.03, 5.91, 8.6], [-4.03, 8.63, 9.98], [-6.03, 3.81, 11.08], [-6.03, 7.62, 11.73], [-6.03, 10.15, 12.83], [-8.04, 5.44, 14.29], [-4.02, 9.25, 14.76], [-6.03, 4.35, 15.79], [-6.03, 7.87, 17.04], [-6.03, 10.3, 18.07], [-8.04, 6.78, 18.54], [-4.02, 9.4, 20.0], [-6.03, 4.61, 21.08], [-6.03, 8.43, 21.73], [-6.03, 10.96, 22.82], [-8.04, 6.25, 24.28], [-4.02, 10.06, 24.75], [-6.03, 5.16, 25.78], [-6.03, 8.68, 27.03], [-6.03, 11.11, 28.06], [-4.02, 7.59, 28.53], [-4.02, 10.21, 29.99], [-5.96, 5.41, 31.08], [-6.02, 9.21, 31.7], [-8.06, 4.4, 32.86], [-8.18, 7.07, 34.12], [-6.34, 3.79, 35.28], [-6.01, 6.33, 35.77], [-12.05, 14.3, 7.16], [0.0, 2.1, 8.01], [0.01, 5.91, 8.6], [-12.07, 8.63, 9.98], [-12.06, 11.13, 11.08], [-0.0, 0.3, 11.73], [0.0, 2.82, 12.83], [0.0, 5.44, 14.29], [-12.06, 9.25, 14.76], [-12.06, 11.68, 15.79], [0.0, 0.54, 17.04], [0.0, 2.98, 18.07], [0.0, 6.78, 18.54], [-12.06, 9.4, 20.0], [-12.06, 11.93, 21.08], [0.0, 1.1, 21.73], [0.0, 3.63, 22.82], [0.0, 6.25, 24.28], [-12.06, 10.06, 24.75], [-12.06, 12.49, 25.78], [0.0, 1.35, 27.03], [0.0, 3.79, 28.06], [-12.06, 7.59, 28.53], [-12.06, 10.21, 29.99], [-12.17, 12.72, 31.06], [0.03, 1.84, 31.68], [0.05, 4.29, 32.89], [0.27, 7.03, 34.08], [-11.96, 10.72, 34.91], [-12.04, 13.2, 35.79], [-2.0, 6.98, 7.16], [-4.02, 2.1, 8.01], [-4.01, 5.91, 8.6], [-2.01, 1.3, 9.98], [-2.01, 3.81, 11.08], [-2.01, 7.62, 11.73], [-4.02, 2.82, 12.83], [-4.02, 5.44, 14.29], [-2.01, 1.92, 14.76], [-2.01, 4.35, 15.79], [-2.01, 7.87, 17.04], [-4.02, 2.98, 18.07], [-4.02, 6.78, 18.54], [-2.01, 2.07, 20.0], [-2.01, 4.61, 21.08], [-2.01, 8.43, 21.73], [-4.02, 3.63, 22.82], [-4.02, 6.25, 24.28], [-2.01, 2.73, 24.75], [-2.01, 5.16, 25.78], [-2.01, 8.68, 27.03], [-4.02, 3.79, 28.06], [0.0, 7.59, 28.53], [-2.01, 2.88, 29.99], [-1.98, 5.37, 31.24], [-1.99, 9.24, 31.75], [-3.94, 4.43, 32.82], [-4.04, 7.19, 34.11], [-1.99, 3.62, 34.88], [-1.88, 6.16, 35.43], [-7.46, 7.98, 59.33], [-9.19, 7.03, 60.04], [-5.6, 6.12, 57.57], [-10.16, 7.45, 58.16], [-7.12, 4.58, 58.19], [-5.89, 8.38, 57.97], [-8.99, 7.08, 56.22], [-8.16, 4.95, 56.21], [-7.28, 8.56, 56.14], [-3.9, 5.87, 56.06], [-10.25, 7.39, 54.27], [-5.22, 6.17, 54.27], [-6.0, 8.28, 54.27], [-6.97, 4.73, 54.27], [-3.93, 5.87, 52.46], [-7.25, 8.6, 52.4], [-8.25, 4.93, 52.4], [-8.95, 7.09, 52.35], [-5.23, 6.17, 50.53], [-10.25, 7.39, 50.53], [-7.01, 4.61, 50.53], [-5.96, 8.4, 50.53], [-8.95, 7.09, 48.72], [-8.25, 4.93, 48.66], [-7.25, 8.59, 48.67], [-3.93, 5.87, 48.61], [-10.25, 7.39, 46.8], [-5.22, 6.17, 46.8], [-6.0, 8.28, 46.79], [-6.97, 4.73, 46.79], [-3.93, 5.87, 44.98], [-7.25, 8.6, 44.92], [-8.25, 4.93, 44.93], [-8.95, 7.09, 44.87], [-5.26, 6.17, 43.09], [-10.26, 7.4, 43.07], [-7.04, 4.62, 43.03], [-5.99, 8.41, 43.03], [-8.99, 7.12, 41.23], [-8.33, 4.93, 41.16], [-7.19, 8.62, 41.08], [-3.94, 5.85, 41.21], [-4.69, 9.85, 39.75], [-5.23, 6.12, 39.38], [-6.1, 8.17, 39.13], [-7.1, 4.75, 39.26], [-4.1, 5.45, 37.65], [-2.21, 6.54, 37.7], [-3.44, 3.1, 59.33], [-3.16, 9.48, 60.04], [-1.58, 1.24, 57.57], [-4.12, 9.89, 58.16], [-1.09, 7.02, 58.19], [-1.87, 3.5, 57.97], [-2.96, 9.52, 56.22], [-2.13, 7.39, 56.21], [-3.26, 3.67, 56.14], [0.12, 0.99, 56.06], [-4.22, 9.83, 54.27], [-1.2, 1.29, 54.27], [-1.98, 3.39, 54.27], [-0.94, 7.17, 54.27], [0.09, 0.99, 52.46], [-3.23, 3.71, 52.4], [-2.22, 7.37, 52.4], [-2.92, 9.54, 52.35], [-1.2, 1.28, 50.53], [-4.22, 9.83, 50.53], [-0.98, 7.06, 50.53], [-1.94, 3.51, 50.53], [-2.92, 9.54, 48.72], [-2.22, 7.38, 48.66], [-3.23, 3.71, 48.67], [0.1, 0.99, 48.61], [-4.22, 9.83, 46.8], [-1.2, 1.29, 46.8], [-1.98, 3.39, 46.79], [-0.94, 7.17, 46.79], [0.09, 0.99, 44.98], [-3.23, 3.71, 44.92], [-2.22, 7.37, 44.93], [-2.92, 9.54, 44.87], [-1.18, 1.27, 43.02], [-4.23, 9.84, 43.07], [-0.98, 7.05, 43.04], [-1.94, 3.5, 43.04], [-2.95, 9.54, 41.24], [-2.23, 7.37, 41.15], [-3.18, 3.7, 41.13], [0.1, 0.98, 41.1], [-0.57, 4.97, 39.75], [-1.07, 1.37, 39.2], [-2.08, 3.38, 39.19], [-0.9, 7.21, 39.29], [0.01, 1.18, 37.35], [-12.26, 9.76, 37.28], [-11.48, 12.87, 59.33], [0.86, 4.59, 60.04], [-9.62, 11.01, 57.57], [-0.1, 5.0, 58.16], [-11.14, 9.47, 58.19], [-9.92, 13.27, 57.97], [1.06, 4.64, 56.22], [-12.18, 9.84, 56.21], [-11.3, 13.44, 56.14], [-7.92, 10.75, 56.06], [-0.2, 4.95, 54.27], [-9.24, 11.06, 54.27], [-10.02, 13.16, 54.27], [-10.99, 9.62, 54.27], [-7.95, 10.76, 52.46], [-11.27, 13.48, 52.4], [-12.28, 9.82, 52.4], [1.1, 4.65, 52.35], [-9.25, 11.05, 50.53], [-0.2, 4.95, 50.53], [-11.03, 9.5, 50.53], [-9.98, 13.28, 50.53], [1.1, 4.65, 48.72], [-12.28, 9.82, 48.66], [-11.27, 13.48, 48.67], [-7.95, 10.76, 48.61], [-0.2, 4.95, 46.8], [-9.24, 11.06, 46.8], [-10.02, 13.16, 46.79], [-10.99, 9.62, 46.79], [-7.95, 10.76, 44.98], [-11.27, 13.48, 44.92], [-12.28, 9.82, 44.93], [1.1, 4.65, 44.87], [-9.3, 11.06, 43.09], [-0.18, 4.94, 43.06], [-11.07, 9.5, 43.02], [-10.02, 13.3, 43.01], [1.14, 4.65, 41.24], [-12.23, 9.78, 41.05], [-11.17, 13.49, 41.01], [-8.01, 10.74, 41.21], [-10.67, 7.49, 39.69], [-9.12, 11.08, 39.27], [-10.06, 13.13, 39.05], [-11.0, 9.7, 39.12], [-7.89, 10.4, 37.63], [-7.98, 4.14, 37.24]], "largest_force_eV_per_A": 0.032}, "notes_on_the_results": {"warnings": ["Cu₂ZnGeS₄'s bare levels, and so the dipole, are those of its partly filled plane, and may be far from a real surface's. So may the line-up, where the crystals hardly bond."]}, "run_times": ["structure search with the learned potential PET-MAD and D3 (264 atoms): 542 s on 16 vCPUs (AMD EPYC).", "r²SCAN+rVV10 potentials and edges of a bulk crystal in our DFT code, 2 runs (8 to 10 atoms): 6 to 7 s each on 16 vCPUs (AMD EPYC).", "HSE06 band edges of a bulk crystal in our DFT code, 2 runs (8 to 10 atoms): 18 to 19 s each on 16 vCPUs (AMD EPYC).", "r²SCAN+rVV10 relaxation of a slab in our DFT code, 3 runs (120 to 264 atoms): 257 to 2,664 s each on 16 vCPUs (AMD EPYC, Intel Xeon).", "r²SCAN+rVV10 single point of a slab in our DFT code (264 atoms): 488 s on 60 vCPUs (Intel Xeon).", "r²SCAN+rVV10 single point of a slab in our DFT code, 2 runs (120 to 144 atoms): 217 to 471 s each on 16 vCPUs (Intel Xeon)."]}